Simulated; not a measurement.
{"subject": "Diffusion of H as an interstitial along the coincidence interface of Al3Sc(111) with N-terminated wurtzite AlN(000-1)", "series": ["Interstitials diffusing along the coincidence interface of Al3Sc(111) with N-terminated wurtzite AlN(000-1), in which the moving element changes", "Diffusion of H as an interstitial along interfaces of Al3Sc (L12), in which the liner or cap changes"], "method": "Plane-wave PAW r²SCAN, at a cutoff of 510 eV, with no spin–orbit coupling, zero-point energy, tunnelling or entropy. The periodic cell has 212 sites and one defect, 11.6 Å from its images. Its size is fixed, as are the atoms at its second interface, 16.5 Å away through the Al3Sc and 10.2 Å on the other side. The perfect crystal's cell has 108 sites, and meshes that are about as dense. A learned potential proposed the defect's forms and the hops between them, some of several atoms at once, from 4.5 Å into the Al3Sc, where heights are negative, to 1.0 Å beyond the interface. The guest wasn't tried on the sites of the AlN or inside that, where it may lie lower. An optimiser of ours then relaxed on r²SCAN's forces the forms that might be lowest, and the forms and saddles of the lowest routes, aiming at 0.03 eV/Å, on 4 k-points and with a Gaussian smearing of 0.25 eV. Those runs had no spin. Hops in which atoms pass from site to site in a ring round the cell, or that take an antisite about half its width from the rest of the defect, were left out. Each relaxed hop was traced from end to end, in steps that move no atom by more than about 0.7 Å, so a short one may have no points but its ends and its top. No frequencies were calculated. Each energy is a single point on 20 k-points, with a search for lower electronic states, extrapolated from a smearing of 0.15 eV. There the program solves a few k-points and interpolates to the rest, and the search's trials take a coarser mesh. The other methods are such single points on r²SCAN's deciding structures, on 20 k-points, scaled to their own volume of Al3Sc: PBEsol (480 eV, lengths × 0.9961) and RPBE (480 eV, lengths × 1.0128). Lengths, charges and moments are r²SCAN's. A route is a chain of hops that carries H on without end, at least partly along the named direction, and its migration barrier is its highest point over that defect's lowest form. Each migration barrier counts from the lowest state in its own cell, so where the interface binds the mover it can have a higher one than the crystal and still carry more.", "known_errors": "In random cases without a gap, a second search, twice as hard and on another potential, changed the easiest direction's value by 0.03 eV on average (2% of the mean value), and by over 0.1 eV in 4 of 32, and the other direction's by 0.02 eV on average (1% of the mean value), and by over 0.1 eV in 3 of 32. In tests, mostly of metals' grain boundaries, a new search in a cell of about twice the area changed the easiest direction's value by 0.15 eV on average (8% of the mean value), and by over 0.1 eV in 7 of 12, and the other direction's by 0.13 eV on average (6% of the mean value), and by over 0.1 eV in 3 of 11. One ordered boundary or interface at 0 K isn't a real one, which is more disordered and has many routes.", "lab_check": "This sort missed its lab check, of activation energies along wires' interfaces. Differences between liners or caps were off by 0.39 eV, or 128% of their measured size. Real liners and caps are often amorphous, and ours are crystals.", "clean_interface": {"method": "r²SCAN", "surface_cells_of_wire_and_partner": [4, 13], "angle_between_their_shortest_lattice_vectors_deg": 13.9, "wire_strain_percent": 0, "partner_principal_strains_percent": [3.2, 3.2], "wire_thickness_A": 16.5, "partner_thickness_A": 10.2, "wire_atoms_in_a_full_layer": 16, "wire_atoms_added_at_the_interface": 12, "wires_outer_layers": [{"atoms": 13, "spacing_from_the_partners_first_layer_A": 1.99}], "pairs_across_the_interface": {"Al-Al": {"shortest_A": 2.93}, "Al-N": {"shortest_A": 1.93, "within_2.3_A": {"pairs_per_nm2": 7.8, "mean_A": 1.95}}, "Sc-Al": {"shortest_A": 3.04, "within_3.49_A": {"pairs_per_nm2": 10.4, "mean_A": 3.22}}, "Sc-N": {"shortest_A": 2.09, "within_2.89_A": {"pairs_per_nm2": 3.5, "mean_A": 2.11}}}, "work_of_separation_J_m2": 3.52, "parted_face": "The faces keep the interface's own arrangement or number of atoms, so they aren't both perfect.", "work_of_adhesion_against_a_perfect_face_J_m2": 3.15, "work_of_parting_one_layer_within_the_wire_J_m2": 1.97, "found_by": "learned potentials' searches over translations and the number of the wire's formula units, with the lowest forms relaxed in r²SCAN. The orientation and termination were chosen, and the interface was kept sharp.", "antisites": "Unlike atoms of the wire have changed places beside the clean interface, so some may lie on the other element's sites. Sites here are named by their atoms in the clean cell. So a guest or vacancy in such an atom's place is really on the other sublattice, and its binding includes that antisite's removal, while the other element in its place restores the crystal's order."}, "in_the_perfect_crystal": [{"defect": "H as an interstitial", "searched": {"PET-MAD": {"starts": 29, "forms": 3, "paths": 35}, "r²SCAN": {"forms": 2, "paths": 2, "further_tops_looked_at": 2}}, "forms": [{"form": "A", "H": {"neighbours_A": {"Al": [1.8, 1.81], "Sc": [2.07, 2.08]}, "next_atom_beyond_those_A": 2.59, "Voronoi_volume_A3": 9.4, "Bader_charge_e": -1.1}, "over_the_lowest_form_eV": {"r²SCAN": 0.0}}, {"form": "B", "H": {"neighbours_A": {"Al": [1.83, 1.84, 1.84], "Sc": [1.92]}, "next_atom_beyond_those_A": 3.21, "Voronoi_volume_A3": 10.1, "Bader_charge_e": -1.16}, "over_the_lowest_form_eV": {"r²SCAN": 0.0}}], "main_hops": [{"hop": 1, "between_forms": ["A", "A"], "atoms_that_move_A": [["H", 0.9]], "H_at_the_top": {"neighbours_A": {"Al": [1.84, 2.13, 2.14, 2.41], "Sc": [2.03, 2.04]}, "next_atom_beyond_those_A": 3.38, "Voronoi_volume_A3": 9.1, "Bader_charge_e": -1.15}, "top_over_its_two_ends_eV": {"r²SCAN": [0.03, 0.03]}, "top_over_the_lowest_form_eV": {"r²SCAN": 0.03}}, {"hop": 2, "between_forms": ["B", "A"], "atoms_that_move_A": [["H", 1.32]], "H_at_the_top": {"neighbours_A": {"Al": [1.73, 1.73], "Sc": [1.94]}, "next_atom_beyond_those_A": 2.43, "Voronoi_volume_A3": 10.1, "Bader_charge_e": -1.05}, "top_over_its_two_ends_eV": {"r²SCAN": [0.15, 0.16]}, "top_over_the_lowest_form_eV": {"r²SCAN": 0.16}}], "lowest_route_in_any_direction": {"hops_in_a_repeat": 5, "repeat_A": 4.09, "highest_hop": 2, "migration_barrier_eV": {"r²SCAN": 0.16, "PBEsol": 0.2, "RPBE": 0.14}}}], "at_the_interface": [{"defect": "H as an interstitial", "searched": {"PET-MAD": {"starts": 224, "forms": 61, "paths": 490}, "r²SCAN": {"forms": 25, "paths": 14, "further_tops_looked_at": 56}}, "forms": [{"form": "A", "H": {"height_A": -0.89, "neighbours_A": {"Al": [1.92, 1.92, 1.93]}, "next_atom_beyond_those_A": 2.39, "Voronoi_volume_A3": 11.1, "Bader_charge_e": -0.94}, "over_the_lowest_form_eV": {"r²SCAN": 0.0}}, {"form": "B", "H": {"height_A": -1.26, "neighbours_A": {"Al": [1.88, 2.07], "Sc": [2.03, 2.27]}, "next_atom_beyond_those_A": 2.8, "Voronoi_volume_A3": 12.6, "Bader_charge_e": -0.91}, "over_the_lowest_form_eV": {"r²SCAN": 0.01}}, {"form": "C", "H": {"height_A": -0.75, "neighbours_A": {"Sc": [1.93, 1.95], "Al": [1.94, 2.15]}, "next_atom_beyond_those_A": 2.49, "Voronoi_volume_A3": 10.9, "Bader_charge_e": -0.83}, "over_the_lowest_form_eV": {"r²SCAN": 0.02}}, {"form": "D", "H": {"height_A": -0.68, "neighbours_A": {"Sc": [1.92, 1.92], "Al": [1.92, 2.1]}, "next_atom_beyond_those_A": 2.44, "Voronoi_volume_A3": 10.5, "Bader_charge_e": -0.84}, "over_the_lowest_form_eV": {"r²SCAN": 0.05}}, {"form": "E", "H": {"height_A": -0.9, "neighbours_A": {"Al": [1.8], "Sc": [1.96, 1.98]}, "next_atom_beyond_those_A": 2.6, "Voronoi_volume_A3": 11.5, "Bader_charge_e": -0.84}, "over_the_lowest_form_eV": {"r²SCAN": 0.11}}, {"form": "F", "H": {"height_A": -0.89, "neighbours_A": {"Al": [1.79], "Sc": [1.95, 1.98]}, "next_atom_beyond_those_A": 2.59, "Voronoi_volume_A3": 11.4, "Bader_charge_e": -0.85}, "over_the_lowest_form_eV": {"r²SCAN": 0.12}}, {"form": "G", "H": {"height_A": -0.74, "neighbours_A": {"Al": [1.78, 1.83], "Sc": [1.89]}, "next_atom_beyond_those_A": 2.49, "Voronoi_volume_A3": 10.7, "Bader_charge_e": -0.92}, "over_the_lowest_form_eV": {"r²SCAN": 0.3}}, {"form": "H", "H": {"height_A": -2.39, "neighbours_A": {"Al": [1.74], "Sc": [1.94, 1.99]}, "next_atom_beyond_those_A": 2.68, "Voronoi_volume_A3": 11.3}, "over_the_lowest_form_eV": {"r²SCAN": 0.39}}], "main_hops": [{"hop": 1, "between_forms": ["G", "B"], "atoms_that_move_A": [["H", 2.62]], "H_at_the_top": {"height_A": -1.28, "neighbours_A": {"Al": [1.81, 2.16], "Sc": [2.12]}, "next_atom_beyond_those_A": 2.61, "Voronoi_volume_A3": 12.0, "Bader_charge_e": -0.88}, "top_over_its_two_ends_eV": {"r²SCAN": [0.25, 0.54]}, "top_over_the_lowest_form_eV": {"r²SCAN": 0.56}}, {"hop": 2, "between_forms": ["F", "H"], "atoms_that_move_A": [["H", 2.6]], "H_at_the_top": {"height_A": -1.89, "neighbours_A": {"Al": [1.75], "Sc": [1.94]}, "next_atom_beyond_those_A": 2.61, "Voronoi_volume_A3": 13.5}, "top_over_its_two_ends_eV": {"r²SCAN": [0.45, 0.19]}, "top_over_the_lowest_form_eV": {"r²SCAN": 0.57}}, {"hop": 3, "between_forms": ["G", "D"], "atoms_that_move_A": [["H", 2.07]], "H_at_the_top": {"height_A": -0.8, "neighbours_A": {"Al": [1.68], "Sc": [1.84]}, "next_atom_beyond_those_A": 2.39, "Voronoi_volume_A3": 12.0, "Bader_charge_e": -0.83}, "top_over_its_two_ends_eV": {"r²SCAN": [0.34, 0.6]}, "top_over_the_lowest_form_eV": {"r²SCAN": 0.64}}, {"hop": 4, "between_forms": ["E", "C"], "atoms_that_move_A": [["H", 1.97]], "H_at_the_top": {"height_A": -1.31, "neighbours_A": {"Al": [1.75], "Sc": [2.01]}, "next_atom_beyond_those_A": 2.37, "Voronoi_volume_A3": 13.2, "Bader_charge_e": -0.89}, "top_over_its_two_ends_eV": {"r²SCAN": [0.6, 0.7]}, "top_over_the_lowest_form_eV": {"r²SCAN": 0.71}}], "lowest_route_along_[10-1]": {"hops_in_a_repeat": 7, "repeat_A": {"[10-1]": 5.78, "[-12-1]": 10.01}, "highest_hop": 4, "migration_barrier_eV": {"r²SCAN": 0.71, "PBEsol": 0.73, "RPBE": 0.67}}, "lowest_route_along_[-12-1]": {"hops_in_a_repeat": 7, "repeat_A": {"[10-1]": 5.78, "[-12-1]": 10.01}, "highest_hop": 4, "migration_barrier_eV": {"r²SCAN": 0.71, "PBEsol": 0.73, "RPBE": 0.67}}}], "result": {"in the perfect crystal": {"migration_barrier_eV": {"r²SCAN": 0.16, "PBEsol": 0.2, "RPBE": 0.14}}, "along [10-1]": {"migration_barrier_eV": {"r²SCAN": 0.71, "PBEsol": 0.73, "RPBE": 0.67}}, "along [-12-1]": {"migration_barrier_eV": {"r²SCAN": 0.71, "PBEsol": 0.73, "RPBE": 0.67}}, "segregation_energy_eV_negative_if_bound": {"r²SCAN": -1.03, "PBEsol": -0.98, "RPBE": -0.96}, "easiest_top_over_the_lowest_state_in_the_perfect_crystal_eV": {"r²SCAN": -0.32, "PBEsol": -0.25, "RPBE": -0.3}, "easiest_direction_less_the_perfect_crystal_eV": {"r²SCAN": 0.56, "PBEsol": 0.53, "RPBE": 0.53}, "agreement": "The methods agree on the sign. In r²SCAN, PBEsol and RPBE the migration barrier is higher along the interface. They span 0.03 eV, or 5% of the largest.", "with_the_segregation_energy_counted": {"about": "That difference plus the segregation energy is the change in the activation energy of the flux that this defect carries, while it's dilute and in equilibrium with the perfect crystal. A strongly bound one soon fills its sites, and then gains less. Another defect may carry more.", "easiest_direction_less_the_perfect_crystal_eV": {"r²SCAN": -0.48, "PBEsol": -0.44, "RPBE": -0.44}, "agreement": "The methods agree on the sign. In r²SCAN, PBEsol and RPBE that flux has a lower activation energy along the interface. They span 0.04 eV, or 8% of the largest."}, "log10_rates": {"about": "The common logarithm of (kT/h) exp(−E/kT), per second, with that migration barrier as E. The prefactor is assumed, and entropies and correlation are left out, so it may be off by a few powers of ten. It's for a defect that is already there.", "at_100_C": {"easiest direction": {"r²SCAN": 3.3, "PBEsol": 3.0, "RPBE": 3.8, "spread": 0.8}, "perfect crystal": {"r²SCAN": 10.7, "PBEsol": 10.2, "RPBE": 11.0, "spread": 0.8}}, "at_400_C": {"easiest direction": {"r²SCAN": 7.8, "PBEsol": 7.7, "RPBE": 8.1, "spread": 0.4}, "perfect crystal": {"r²SCAN": 11.9, "PBEsol": 11.6, "RPBE": 12.1, "spread": 0.5}}}}, "structures": {"of": "H as an interstitial, at the interface, relaxed in r²SCAN", "cell_A": [[11.5584, 0.0, 0.0], [-5.7792, 10.0099, 0.0], [0.4357, -1.8215, 26.6868]], "interface_at_z_A": 13.34, "symbols": "Sc Al Al Al Sc Al Al Al Sc Al Al Al Sc Al Al Al N N N N N N N N N N N N N Al Al Al Al Al Al Al Al Al Al Al Al Al Sc Al Al Al Sc Al Al Al Sc Al Al Al Sc Al Al Al Sc Al Al Al Sc Al Al Al Sc Al Al Al Sc Al Al Al Sc Al Al Al Sc Al Al Al Sc Al Al Al Sc Al Al Al Sc Al Al Al Sc Al Al Al Sc Al Al Al Sc Al Al Al Al Al Al Al Al Al Al Al Al Al Al Al Sc Sc Sc Sc N N N N N N N N N N N N N Al Al Al Al Al Al Al Al Al Al Al Al Al N N N N N N N N N N N N N Al Al Al Al Al Al Al Al Al Al Al Al Al N N N N N N N N N N N N N Al Al Al Al Al Al Al Al Al Al Al Al Al Al Al Al Al Al Al Sc Sc Sc Al Al Al H", "lowest_form_A": [[6.59, 7.03, 24.88], [2.22, -0.42, 24.78], [-2.12, 7.07, 24.79], [10.94, -0.4, 24.85], [9.44, 2.07, 24.97], [-0.71, 4.6, 24.86], [0.74, 2.11, 24.89], [7.99, 4.53, 24.89], [0.8, 7.12, 24.88], [8.05, -0.42, 24.88], [3.72, 7.06, 24.82], [5.12, -0.43, 24.79], [3.61, 2.07, 24.88], [5.08, 4.54, 24.82], [6.55, 2.02, 24.86], [2.21, 4.63, 24.82], [-2.54, 3.92, 21.59], [6.77, 6.24, 21.71], [5.93, 3.16, 21.63], [4.52, 8.52, 21.63], [3.68, 5.42, 21.63], [2.84, 2.34, 21.71], [8.09, 0.8, 21.59], [1.43, 7.7, 21.7], [0.59, 4.61, 21.64], [-0.29, 1.55, 21.59], [5.02, 0.04, 21.64], [-1.65, 6.96, 21.65], [1.9, -0.73, 21.65], [9.46, 2.09, 21.52], [7.25, 4.42, 22.26], [6.34, 1.36, 22.24], [4.95, 6.73, 22.24], [4.17, 3.67, 22.25], [3.24, 0.52, 22.24], [8.54, -0.99, 22.25], [1.92, 5.88, 22.25], [1.03, 2.83, 22.27], [0.09, -0.24, 22.24], [-0.34, 8.26, 22.24], [-1.17, 5.15, 22.24], [-3.41, 7.49, 22.24], [-2.58, 7.24, 0.58], [-1.12, 9.73, 0.54], [0.33, 7.24, 0.52], [-3.99, 9.74, 0.54], [0.37, 2.25, 0.58], [1.77, 4.75, 0.54], [3.24, 2.22, 0.54], [-1.11, 4.75, 0.58], [3.23, 7.23, 0.58], [4.69, 9.74, 0.52], [6.11, 7.21, 0.54], [1.81, 9.73, 0.54], [6.13, 2.19, 0.58], [7.55, 4.71, 0.58], [9.03, 2.22, 0.57], [4.67, 4.71, 0.52], [0.34, 5.57, 2.92], [1.79, 8.06, 2.92], [3.23, 5.56, 2.92], [-1.11, 8.06, 2.92], [3.23, 0.56, 2.92], [4.68, 3.05, 2.92], [6.12, 0.55, 2.92], [1.79, 3.06, 2.92], [6.11, 5.56, 2.92], [-4.0, 8.06, 2.92], [-2.56, 5.56, 2.94], [4.67, 8.06, 2.92], [9.02, 0.55, 2.92], [-1.1, 3.06, 2.94], [0.34, 0.56, 2.92], [7.57, 3.05, 2.94], [3.23, 3.9, 5.27], [4.67, 6.4, 5.3], [6.12, 3.9, 5.3], [1.79, 6.4, 5.3], [0.34, 8.9, 5.27], [7.58, 1.38, 5.3], [3.23, 8.89, 5.3], [4.68, 1.39, 5.28], [9.01, 3.89, 5.34], [-1.1, 6.4, 5.3], [0.34, 3.91, 5.3], [7.55, 6.39, 5.3], [6.12, 8.89, 5.28], [1.78, 1.39, 5.28], [-2.55, 8.89, 5.28], [10.45, 1.38, 5.3], [6.17, 2.2, 7.65], [7.56, 4.72, 7.7], [9.01, 2.22, 7.7], [4.69, 4.71, 7.65], [3.23, 7.22, 7.7], [10.46, -0.26, 7.66], [6.11, 7.27, 7.68], [7.53, -0.31, 7.68], [0.34, 2.28, 7.66], [1.83, 4.71, 7.68], [3.26, 2.18, 7.65], [-1.11, 4.73, 7.7], [-2.6, 7.2, 7.66], [4.62, -0.28, 7.65], [0.32, 7.22, 7.65], [1.81, -0.24, 7.65], [-1.1, 3.05, 10.11], [0.46, 0.65, 9.9], [7.56, 3.05, 10.1], [-4.05, 8.31, 10.02], [-2.55, 5.56, 10.11], [4.68, 8.15, 10.05], [4.7, 2.9, 9.89], [5.92, 0.38, 10.02], [2.03, 2.97, 10.03], [1.71, 8.02, 10.04], [3.3, 5.51, 10.05], [-1.25, 8.12, 9.9], [8.9, 0.55, 10.08], [6.17, 5.65, 10.08], [3.24, 0.55, 11.97], [0.39, 5.47, 10.08], [9.45, 2.07, 14.34], [7.23, 4.42, 14.33], [6.37, 1.34, 14.3], [5.01, 6.7, 14.37], [4.09, 3.64, 14.37], [3.24, 0.55, 14.16], [8.57, -0.98, 14.39], [1.89, 5.94, 14.37], [0.99, 2.86, 14.3], [0.13, -0.25, 14.39], [-0.3, 8.27, 14.37], [-1.2, 5.16, 14.33], [-3.43, 7.46, 14.27], [-2.54, 3.88, 14.84], [6.79, 6.21, 14.85], [5.88, 3.13, 14.84], [4.56, 8.49, 14.89], [3.67, 5.43, 14.89], [2.77, 2.32, 14.81], [8.12, 0.8, 14.88], [1.46, 7.74, 14.89], [0.58, 4.65, 14.85], [-0.33, 1.55, 14.86], [5.0, 0.06, 14.81], [-1.64, 6.98, 14.84], [1.94, -0.74, 14.81], [-2.54, 3.88, 16.78], [6.8, 6.21, 16.75], [5.9, 3.13, 16.75], [4.56, 8.49, 16.79], [3.68, 5.43, 16.79], [2.78, 2.32, 16.72], [8.12, 0.82, 16.8], [1.45, 7.73, 16.78], [0.57, 4.64, 16.76], [-0.33, 1.58, 16.79], [5.0, 0.06, 16.73], [-1.66, 6.97, 16.74], [1.93, -0.74, 16.73], [9.46, 2.09, 17.34], [7.22, 4.42, 17.28], [6.32, 1.33, 17.28], [5.02, 6.7, 17.31], [4.12, 3.62, 17.27], [3.24, 0.55, 17.3], [8.56, -1.01, 17.3], [1.9, 5.94, 17.31], [1.03, 2.86, 17.28], [0.14, -0.24, 17.26], [-0.33, 8.26, 17.28], [-1.2, 5.18, 17.28], [-3.43, 7.48, 17.3], [9.46, 2.09, 19.33], [7.22, 4.44, 19.18], [6.32, 1.33, 19.18], [5.01, 6.71, 19.21], [4.13, 3.62, 19.19], [3.23, 0.55, 19.2], [8.55, -1.02, 19.2], [1.9, 5.93, 19.21], [1.06, 2.85, 19.19], [0.14, -0.25, 19.17], [-0.32, 8.26, 19.19], [-1.19, 5.19, 19.18], [-3.43, 7.48, 19.2], [-2.56, 3.99, 19.69], [6.78, 6.22, 19.77], [5.9, 3.14, 19.74], [4.55, 8.5, 19.74], [3.68, 5.42, 19.73], [2.83, 2.35, 19.77], [8.04, 0.74, 19.68], [1.44, 7.71, 19.77], [0.58, 4.64, 19.75], [-0.21, 1.54, 19.68], [5.0, 0.04, 19.74], [-1.65, 6.98, 19.74], [1.91, -0.74, 19.74], [2.99, 8.86, 12.43], [7.16, 4.41, 12.42], [4.76, 6.62, 12.42], [-1.16, 5.21, 12.42], [-3.15, 7.38, 12.33], [6.3, 1.6, 12.35], [3.85, 3.82, 12.3], [-0.02, 8.4, 12.3], [0.09, -0.55, 12.32], [0.79, 2.65, 12.35], [9.48, 2.01, 12.42], [1.93, 6.2, 12.42], [9.02, 3.88, 12.46]], "top_of_the_easiest_route_A": [[6.59, 7.03, 24.88], [2.22, -0.42, 24.78], [-2.12, 7.07, 24.79], [10.94, -0.4, 24.85], [9.44, 2.07, 24.97], [-0.71, 4.6, 24.86], [0.74, 2.11, 24.89], [7.99, 4.53, 24.89], [0.8, 7.12, 24.88], [8.05, -0.42, 24.88], [3.72, 7.06, 24.82], [5.12, -0.43, 24.79], [3.61, 2.07, 24.88], [5.08, 4.54, 24.82], [6.55, 2.02, 24.86], [2.21, 4.63, 24.82], [-2.54, 3.92, 21.59], [6.77, 6.24, 21.71], [5.93, 3.16, 21.63], [4.52, 8.52, 21.63], [3.68, 5.42, 21.63], [2.84, 2.34, 21.71], [8.09, 0.8, 21.59], [1.43, 7.7, 21.7], [0.59, 4.61, 21.64], [-0.29, 1.55, 21.59], [5.02, 0.04, 21.64], [-1.65, 6.96, 21.65], [1.9, -0.73, 21.65], [9.46, 2.09, 21.52], [7.25, 4.42, 22.26], [6.34, 1.36, 22.24], [4.95, 6.73, 22.24], [4.17, 3.67, 22.25], [3.24, 0.52, 22.24], [8.54, -0.99, 22.25], [1.92, 5.88, 22.25], [1.03, 2.83, 22.27], [0.09, -0.24, 22.24], [-0.34, 8.26, 22.24], [-1.17, 5.15, 22.24], [-3.41, 7.49, 22.24], [-2.6, 7.24, 0.58], [-1.13, 9.74, 0.53], [0.32, 7.24, 0.52], [-4.0, 9.74, 0.53], [0.35, 2.25, 0.58], [1.76, 4.75, 0.54], [3.22, 2.22, 0.53], [-1.12, 4.75, 0.57], [3.22, 7.24, 0.57], [4.68, 9.74, 0.52], [6.09, 7.21, 0.54], [1.8, 9.74, 0.54], [6.12, 2.19, 0.57], [7.54, 4.72, 0.57], [9.02, 2.22, 0.57], [4.66, 4.72, 0.52], [0.32, 5.58, 2.91], [1.77, 8.07, 2.92], [3.2, 5.57, 2.91], [-1.13, 8.07, 2.92], [3.2, 0.56, 2.91], [4.65, 3.06, 2.91], [6.1, 0.56, 2.91], [1.76, 3.07, 2.91], [6.09, 5.57, 2.91], [-4.02, 8.07, 2.91], [-2.58, 5.57, 2.94], [4.65, 8.07, 2.92], [9.0, 0.56, 2.91], [-1.12, 3.07, 2.94], [0.32, 0.57, 2.92], [7.55, 3.06, 2.93], [3.19, 3.91, 5.25], [4.64, 6.41, 5.28], [6.08, 3.91, 5.28], [1.75, 6.41, 5.29], [0.32, 8.91, 5.26], [7.54, 1.39, 5.28], [3.2, 8.9, 5.29], [4.64, 1.4, 5.26], [8.97, 3.9, 5.34], [-1.13, 6.41, 5.29], [0.31, 3.92, 5.29], [7.52, 6.4, 5.3], [6.08, 8.9, 5.27], [1.74, 1.4, 5.27], [-2.58, 8.9, 5.28], [10.42, 1.39, 5.3], [6.12, 2.22, 7.59], [7.52, 4.74, 7.71], [8.97, 2.23, 7.71], [4.66, 4.74, 7.62], [3.19, 7.24, 7.67], [10.41, -0.24, 7.67], [6.07, 7.28, 7.68], [7.5, -0.29, 7.67], [0.29, 2.29, 7.65], [1.78, 4.72, 7.67], [3.21, 2.2, 7.6], [-1.14, 4.75, 7.7], [-2.64, 7.22, 7.66], [4.58, -0.26, 7.61], [0.28, 7.24, 7.65], [1.76, -0.22, 7.65], [-1.17, 3.08, 10.1], [0.4, 0.68, 9.91], [7.45, 3.05, 10.13], [-4.12, 8.32, 10.02], [-2.58, 5.58, 10.15], [4.61, 8.17, 10.05], [4.63, 2.95, 9.79], [5.9, 0.43, 9.92], [1.98, 2.99, 10.01], [1.67, 8.02, 10.0], [3.26, 5.53, 10.02], [-1.34, 8.19, 9.9], [8.82, 0.56, 10.15], [6.12, 5.65, 10.1], [3.13, 0.53, 11.96], [0.35, 5.51, 10.08], [9.48, 2.07, 14.4], [7.25, 4.41, 14.35], [6.43, 1.33, 14.3], [5.02, 6.7, 14.37], [4.13, 3.62, 14.32], [3.24, 0.54, 14.17], [8.6, -0.99, 14.43], [1.9, 5.93, 14.38], [1.0, 2.85, 14.3], [0.14, -0.25, 14.39], [-0.3, 8.27, 14.34], [-1.18, 5.16, 14.36], [-3.41, 7.45, 14.27], [-2.52, 3.88, 14.88], [6.8, 6.2, 14.85], [5.91, 3.12, 14.83], [4.58, 8.48, 14.91], [3.68, 5.41, 14.88], [2.8, 2.31, 14.8], [8.17, 0.8, 14.92], [1.47, 7.73, 14.88], [0.59, 4.65, 14.86], [-0.3, 1.55, 14.88], [5.02, 0.06, 14.8], [-1.62, 6.97, 14.84], [1.95, -0.75, 14.81], [-2.53, 3.88, 16.81], [6.81, 6.2, 16.75], [5.92, 3.12, 16.74], [4.58, 8.49, 16.8], [3.69, 5.41, 16.78], [2.8, 2.32, 16.71], [8.14, 0.81, 16.83], [1.46, 7.72, 16.78], [0.58, 4.64, 16.77], [-0.31, 1.57, 16.81], [5.02, 0.05, 16.72], [-1.64, 6.97, 16.75], [1.94, -0.75, 16.73], [9.48, 2.09, 17.35], [7.23, 4.41, 17.28], [6.34, 1.33, 17.29], [5.03, 6.69, 17.31], [4.13, 3.61, 17.28], [3.25, 0.55, 17.29], [8.57, -1.02, 17.3], [1.91, 5.93, 17.3], [1.05, 2.85, 17.29], [0.15, -0.25, 17.27], [-0.32, 8.26, 17.28], [-1.18, 5.18, 17.28], [-3.42, 7.47, 17.3], [9.47, 2.09, 19.34], [7.22, 4.43, 19.19], [6.32, 1.33, 19.18], [5.02, 6.7, 19.21], [4.13, 3.62, 19.19], [3.24, 0.55, 19.2], [8.55, -1.03, 19.2], [1.9, 5.93, 19.21], [1.07, 2.85, 19.19], [0.15, -0.26, 19.18], [-0.32, 8.26, 19.2], [-1.18, 5.19, 19.18], [-3.42, 7.47, 19.2], [-2.56, 3.99, 19.68], [6.78, 6.22, 19.77], [5.91, 3.14, 19.74], [4.56, 8.5, 19.74], [3.68, 5.42, 19.73], [2.83, 2.34, 19.77], [8.05, 0.74, 19.68], [1.44, 7.7, 19.77], [0.59, 4.64, 19.75], [-0.21, 1.54, 19.68], [5.01, 0.04, 19.74], [-1.64, 6.98, 19.74], [1.92, -0.75, 19.74], [2.92, 8.85, 12.47], [7.48, 4.43, 12.43], [4.74, 6.62, 12.43], [-1.25, 4.98, 12.44], [-3.24, 7.37, 12.32], [6.75, 1.4, 12.37], [3.86, 3.83, 12.25], [-0.02, 8.36, 12.27], [0.04, -0.55, 12.32], [0.77, 2.7, 12.36], [9.45, 2.24, 12.47], [1.94, 6.2, 12.44], [5.05, 1.11, 12.03]]}, "run_times": ["search for forms and paths on the learned potential PET-MAD (213 atoms): 13,300 s on 16 vCPUs (AMD EPYC).", "r²SCAN relaxations of forms, paths and saddles in the DFT code, 17 runs (213 atoms): 25 to 200 s each on one H100.", "force constants on the learned potential PET-MAD, from which DFT's optimiser starts, 14 runs (213 atoms): 57 to 481 s each on 8 vCPUs (AMD EPYC, Intel Xeon).", "search for forms and paths on the learned potential PET-MAD, 15 runs (109 to 213 atoms): 3 to 919 s each on 8 vCPUs (AMD EPYC, Intel Xeon).", "r²SCAN single point, with a search for lower electronic states, in the DFT code, 22 runs (212 to 213 atoms): 37 to 49 s each on one H100.", "PBEsol stresses of the perfect crystal, for its lattice, in the DFT code (4 atoms): 5 s on 16 vCPUs (AMD EPYC).", "PBEsol single point, with a search for lower electronic states, in the DFT code, 17 runs (212 to 213 atoms): 22 to 34 s each on one H100.", "RPBE stresses of the perfect crystal, for its lattice, in the DFT code (4 atoms): 5 s on 16 vCPUs (AMD EPYC).", "RPBE single point, with a search for lower electronic states, in the DFT code, 17 runs (212 to 213 atoms): 23 to 29 s each on one H100.", "r²SCAN relaxations of forms, paths and saddles in the DFT code, 4 runs (109 atoms): 216 to 497 s each on 8 vCPUs (AMD EPYC, Intel Xeon).", "r²SCAN single point, with a search for lower electronic states, in the DFT code, 5 runs (108 to 109 atoms): 245 to 808 s each on 8 vCPUs (AMD EPYC, Intel Xeon).", "PBEsol single point, with a search for lower electronic states, in the DFT code, 4 runs (108 to 109 atoms): 77 to 115 s each on 8 vCPUs (AMD EPYC).", "RPBE single point, with a search for lower electronic states, in the DFT code, 4 runs (108 to 109 atoms): 118 to 518 s each on 8 vCPUs (AMD EPYC, Intel Xeon)."]}